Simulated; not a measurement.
{"formula": "Ba4ScRe2O12", "space_group": "R-3m", "property": "magnetic ordering temperature, exchange couplings and magnons", "method": {"name": "r²SCAN linear response, with a classical Monte Carlo", "program": "The DFT code and UppASD 6.0.2"}, "notes": ["These values belong to the calculated collinear order, which may well not be the real one, and another order would have others.", "The spins are turned slightly, with all the electrons free to relax, and the energy is mapped on E = −Σ J e·e over pairs of unit vectors, so a positive J favours parallel spins.", "The Curie–Weiss temperature is much rougher than an ordering temperature, and can have the wrong sign where couplings compete.", "A coupling's neighbours are the number of such pairs that an atom of its first site has, on average.", "The values leave out spin–orbit coupling.", "The remaining notes are on the crystal's structure and ground state.", "Without a U, r²SCAN can turn an insulating oxide or halide with moments into a metal.", "r²SCAN can give a metal moments that are too large, or that the real one lacks, and can choose the wrong order."], "caution": "Some of these results are doubtful; see the notes after them.", "values": {"curie_temperature_K": 118, "mean_field_temperature_K": 173, "curie_weiss_temperature_K": 173, "model_keeps_the_order": true, "magnon_bandwidth_meV": 298, "mean_spins_with_what_they_induce_μB": {"Re": 0.5}, "chief_couplings": [{"pair": "Re–Re", "distance_Å": 4.47, "neighbours": 1, "J_meV": 15.4}, {"pair": "Re–Re", "distance_Å": 5.75, "neighbours": 6, "J_meV": 3.5}, {"pair": "Re–Re", "distance_Å": 5.85, "neighbours": 3, "J_meV": 3.6}, {"pair": "Re–Re", "distance_Å": 7.28, "neighbours": 6, "J_meV": -0.18}, {"pair": "Re–Re", "distance_Å": 8.2, "neighbours": 3, "J_meV": 1.8}, {"pair": "Re–Re", "distance_Å": 10.02, "neighbours": 6, "J_meV": -0.48}]}, "structure": {"cell": {"a": 5.749, "c": 27.866}, "sites": [["Ba", "6c", 0, 0, 0.1326], ["Ba", "6c", 0, 0, 0.2904], ["Sc", "3a", 0, 0, 0], ["Re", "6c", 0, 0, 0.4198], ["O", "18h", 0.1567, 0.8433, 0.454], ["O", "18h", 0.1587, 0.8413, 0.6234]], "relaxed_in": "r²SCAN", "starting_structure": "a guess, made by putting other elements into another crystal's structure, and relaxing or resizing it with learned potentials"}, "ground_state": {"method": "r²SCAN", "program": "dft", "energy_above_hull_meV_per_atom": 0, "magnetic_order": "ferromagnetic"}, "notes_on_the_results": {"notes": ["No d or f shell in it has a moment of over 0.25 μB, so the model takes the atoms with the largest moments for its spins. Such moments needn't act as rigid spins, so its temperatures may be far off.", "An oxide or a halide without a gap is often a false metal, whose couplings can be far from the real crystal's.", "In this calculation it is a metal.", "All of one atom's couplings add up to: Re +44.8 meV. The model fades them out between 12 and 24 Å, and each sum is of the faded ones, though the chief couplings are given whole.", "In the model this order is stable against every small turn, so no spiral, canting or other order lies lower.", "Moments this small change their size as they turn, which the model leaves out, so the temperatures may be wrong by a factor of two or more.", "The magnons are from linear spin-wave theory without anisotropy, and the stiffness D of ħω = Dq² is 556 meV Å², the geometric mean of three principal values that run from 440 to 880. That is an exchange stiffness A of 0.83 pJ/m. But the long waves depend too much on distant couplings for that to be given as a value. The higher magnons would be broadened by the electrons' spin flips. The model holds these small moments at a fixed size, so its magnons may be far off.", "The response is on a k-mesh of 392 points, with a smearing of 0.1 eV.", "A metal's distant couplings converge slowly. In our test on 142 metals of up to 16 atoms, by the force theorem, a k-mesh 1.5 times as fine, with the couplings faded out by 36 Å, changed the mean-field temperature by a median 1%. It changed those stiffnesses and magnon speeds that we would give as values by a median 3%, and one in ten by over 14%, and it reversed the order's stability against small turns in 9 of the metals.", "The remaining notes are on the crystal's structure and ground state.", "The Re ions lie on a symmetry axis and, by a rough count from the net moment, may have their d level partly filled. Uniform strains that split it led to no clearly lower state, but no run started from a Jahn–Teller distortion that alternates from ion to ion. So r²SCAN could have missed a gap that needs such a distortion, or an order of the orbitals or charges.", "The ground state's Fermi level lies about 0.2 eV above a gap of about 2.3 eV, with 1 electron between them for every 19 atoms.", "Spin–orbit coupling takes the ground state's density of states at the Fermi level from 0.25 to 0.31 per eV per atom."]}, "run_times": {"this_property": ["r²SCAN single point (19 atoms, 64 k-points, spin-polarised, light settings): 18 s on 4 vCPUs (Intel Xeon).", "r²SCAN single point with exchange couplings (19 atoms, 392 k-points, spin-polarised): 8.7 min on 8 vCPUs (Intel Xeon).", "UppASD, classical Heisenberg Monte Carlo temperature scan with the model's ground state and spin waves (2 spins and 437 couplings per cell, supercells of some thousands of spins): 3.9 min on 2 vCPUs (AMD EPYC).", "Together these used 79 vCPU-minutes."]}}